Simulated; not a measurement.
{"series": "Single impacts of Ar at 15 eV on bare Mo(110), along the normal", "what_changes": "the aim", "about": "These values are gathered from the members' own records, and the series may have further members that aren't given here. A pair of members is compared in the methods that have both. The methods disagree on it if two put it in opposite orders, each by more than any stated margin, and it's otherwise too close to tell if one is within that margin. Signs are counted likewise. A percentage is null where the mean size is within the margin. Agreement between methods doesn't show that they're right.", "quantities": [{"quantity": "the share of its energy that the projectile takes away, in %", "methods_and_checks": ["Each value is from one trajectory of a neutral atom into a slab at rest, by Born–Oppenheimer dynamics in VASP in the functional that is named. In r²SCAN this method passed our check against measured scattering and trapping of noble gases on Pt and W, which doesn't test damage or sputtering. The periodic cells are small, which can change what leaves and the damage. Such cells were tested against much larger ones with Ar, on a learned potential. Where either cell lost an atom off its top, both lost as many in about 70%. The counts of broken bonds differed by 28% of their mean. Bonds are judged by distance."], "members": [{"member": "a point 0.1 Å from the highest Mo atom", "note": "In r²SCAN: The Ar is reflected, and keeps 4.43 eV (29.6% of its energy). Nothing else leaves within 310 fs. No bond is left broken or new.", "r²SCAN": 29.6, "PBEsol": 28.4, "RPBE": 31.0}, {"member": "a point 0.1 Å from the middle of the widest gap between the top atoms", "note": "In r²SCAN: The Ar is reflected, and keeps 3.12 eV (20.8% of its energy). Nothing else leaves within 211 fs. No bond is left broken or new.", "r²SCAN": 20.8}, {"member": "point 1 of an evenly scattered sequence", "note": "In r²SCAN: The Ar is reflected, and keeps 6.43 eV (42.9% of its energy). Nothing else leaves within 316 fs. No bond is left broken or new.", "r²SCAN": 42.9}]}, {"quantity": "the projectile's greatest depth beneath the host's highest atom, in Å", "methods_and_checks": ["Each value is from one trajectory of a neutral atom into a slab at rest, by Born–Oppenheimer dynamics in VASP in the functional that is named. In r²SCAN this method passed our check against measured scattering and trapping of noble gases on Pt and W, which doesn't test damage or sputtering."], "members": [{"member": "a point 0.1 Å from the highest Mo atom", "r²SCAN": -1.54, "PBEsol": -1.53, "RPBE": -1.55}, {"member": "a point 0.1 Å from the middle of the widest gap between the top atoms", "r²SCAN": -0.66}, {"member": "point 1 of an evenly scattered sequence", "r²SCAN": -1.24}]}, {"quantity": "the greatest kinetic energy of any of the slab's atoms, in eV", "methods_and_checks": ["Each value is from one trajectory of a neutral atom into a slab at rest, by Born–Oppenheimer dynamics in VASP in the functional that is named. In r²SCAN this method passed our check against measured scattering and trapping of noble gases on Pt and W, which doesn't test damage or sputtering."], "members": [{"member": "a point 0.1 Å from the highest Mo atom", "r²SCAN": 8.71, "PBEsol": 8.93, "RPBE": 8.45}, {"member": "a point 0.1 Å from the middle of the widest gap between the top atoms", "r²SCAN": 2.72}, {"member": "point 1 of an evenly scattered sequence", "r²SCAN": 5.72}]}, {"quantity": "the potential energy at the step with the greatest force on the projectile, in eV", "methods_and_checks": ["Single points in VASP on structures from one r²SCAN trajectory for each member, counted from the slab at rest and the projectile far away. All the methods share those structures, and what an impact leaves is partly chance, so their agreement doesn't make a jump between members a trend. No such energy has been checked against a measurement."], "members": [{"member": "a point 0.1 Å from the highest Mo atom", "r²SCAN": 11.45, "r²SCAN+rVV10": 11.25, "PBEsol": 10.67, "RPBE": 11.94}, {"member": "a point 0.1 Å from the middle of the widest gap between the top atoms", "r²SCAN": 10.32, "r²SCAN+rVV10": 10.08, "PBEsol": 9.27, "RPBE": 11.12}, {"member": "point 1 of an evenly scattered sequence", "r²SCAN": 9.68, "r²SCAN+rVV10": 9.47, "PBEsol": 8.89, "RPBE": 10.3}], "agreement": {"margin": 0.2, "all methods": {"on_each_member's_sign": {"agree": 3, "disagree": 0}, "on_each_pair's_order": {"agree": 3, "disagree": 0}}, "r²SCAN+rVV10 against r²SCAN": {"on_each_member's_sign": {"agree": 3, "disagree": 0}, "on_each_pair's_order": {"agree": 3, "disagree": 0}, "mean_difference": -0.217, "mean_absolute_difference_as_percent_of_the_mean_size": 2.1, "mean_absolute_difference_in_changes_between_members_as_percent_of_their_mean_size": 2.3}, "PBEsol against r²SCAN": {"on_each_member's_sign": {"agree": 3, "disagree": 0}, "on_each_pair's_order": {"agree": 3, "disagree": 0}, "mean_difference": -0.873, "mean_absolute_difference_as_percent_of_the_mean_size": 8.3, "mean_absolute_difference_in_changes_between_members_as_percent_of_their_mean_size": 15.3}, "RPBE against r²SCAN": {"on_each_member's_sign": {"agree": 3, "disagree": 0}, "on_each_pair's_order": {"agree": 3, "disagree": 0}, "mean_difference": 0.637, "mean_absolute_difference_as_percent_of_the_mean_size": 6.1, "mean_absolute_difference_in_changes_between_members_as_percent_of_their_mean_size": 17.5}}}]}